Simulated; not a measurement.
{"material": "R3m GeTe(11-20) on P3₁21 Te(10-10)", "family": "junctions of semiconductors and insulators", "design": {"substrate": "Te", "film": "GeTe", "fit": 1}, "method": "One abrupt interface between two stoichiometric slabs in vacuum, at 0 K, with the film strained to the substrate. Indices are on the axes of each space group's standard setting. Each crystal was relaxed beforehand in r²SCAN+rVV10 in VASP. The learned potential PET-MAD ranked its faces and endings, and with D3 chose the arrangement, and but for magnetic metals and some other magnets set the film's thinning and inner displacements and each slab's far face, which DFT holds as they are. r²SCAN+rVV10 in our DFT code (PAW, 480 eV, dipole correction) relaxed up to 6 Å on each side of the interface, and the same atoms of each slab alone, for up to three pairs of endings. The values are those of the pair with the highest work of separation less the cost of its two cuts, which is the potential's less what the bare slabs gain in DFT. Band edges are those of the unstrained bulk crystals in HSE06, plus any spin–orbit shift, lined up by the atoms' potentials in each slab's middle, and followed to the interface along any field there. The spin–orbit shifts of Te and GeTe are HSE06's own, on that build. They're how far the whole zone's edges move, against the mean potential, when the coupling is turned on.", "check_against_measurements": {"summary": "The valence offsets were compared with published measurements on 103 pairs, whatever face was measured, and the conduction offsets on 40, many of them derived from measured gaps. They were 0.91 and 0.93 eV off (root mean square). Half of the valence offsets were within 0.38 eV, but 19 missed by over 1 eV, and the worst by 3.9 eV. Sorted afterwards, those with a face that is said to be made neutral by a partly filled plane, or with a warning of a field, did no better than predicting no change, and those with a gap of over 6 eV were about 1.2 eV off. The work and the dipole are unchecked. About a fifth of the library was added after this comparison: most of its magnets, ordered alloys and semimetals, every crystal of over 24 atoms, and those with Pr, Nd or a noble gas.", "properties": {"valence offset": {"bar": "missed, with a mean error in a change of 0.92 eV, against a bar of 0.35 and 1.76 for predicting no change", "least_change_taken_as_resolved": "0.95 eV"}, "conduction offset": {"bar": "missed, with a mean error in a change of 0.70 eV, against a bar of 0.35 and 1.42 for predicting no change", "least_change_taken_as_resolved": "0.95 eV"}}}, "known_limit": "Our DFT code often warns that a k-mesh, which is shifted off Γ, lacks the crystal's symmetry. For 107 bulk crystals with that warning, the HSE06 gaps were within 0.1 eV of VASP's. Its effect on the slabs is untested.", "warnings": ["Nothing tests how far the two crystals would react in time, or whether this interface could be grown. Other faces, endings or oxygen contents can give very different values."], "caution": "Some of these results are doubtful; see the notes after them.", "substrate": {"formula": "Te", "space_group": "P3_121", "lattice_lengths_A": [4.467, 4.467, 5.95], "face": "(10-10)", "cells_in_the_ending": 1, "outer_planes_before_relaxing": "Te, Te at 1.0 Å, Te at 2.1 Å", "hse06_gap_eV": 0.36, "r2scan_rvv10_gap_without_spin_orbit_coupling_eV": 0.34, "spin_orbit_coupling_included": true, "bare_ionisation_energy_eV": 4.67, "bare_electron_affinity_eV": 4.31}, "film": {"formula": "GeTe", "space_group": "R3m", "lattice_lengths_A": [4.177, 4.177, 10.751], "face": "(11-20)", "cells_in_the_ending": 1, "outer_planes_before_relaxing": "GeTe, GeTe at 2.1 Å", "on_the_relaxed_bare_face": "each element's outermost atom lies at a depth of 0.0 Å for Te and 0.3 Å for Ge", "note": "The lattice lengths are the unstrained crystal's, and the bare levels the strained film's.", "hse06_gap_eV": 0.6, "r2scan_rvv10_gap_without_spin_orbit_coupling_eV": 0.55, "spin_orbit_coupling_included": true, "bare_ionisation_energy_eV": 4.64, "bare_electron_affinity_eV": 4.04}, "fit": "1 cell of GeTe(11-20) on 1 of Te(10-10), with [1-10-1] along [1-210], in 26.6 Å² and 40 atoms; the film is strained by +4.5% and −1.9% in the plane and −1.5% along its normal", "values": {"valence_offset_eV": 0.5, "conduction_offset_eV": 0.75, "work_of_separation_J_per_m2": 0.45, "shortest_distance_across_A": 3.02, "interface_dipole_eV": 0.48, "alignment": "a broken gap (type III), with the lower conduction edge in Te and the higher valence edge in GeTe"}, "standard_errors": {"valence_offset_eV": 0.2, "conduction_offset_eV": 0.2, "interface_dipole_eV": 0.2}, "definitions": {"valence_offset_eV": "The film's valence edge less the substrate's.", "conduction_offset_eV": "The film's conduction edge less the substrate's.", "work_of_separation_J_per_m2": "The energy to part the interface into two relaxed slabs, with the film still strained.", "shortest_distance_across_A": "The shortest distance between an atom of the substrate and one of the film.", "interface_dipole_eV": "How far joining raises the film's levels against the substrate's, from where a common vacuum level puts them.", "standard_errors": "Rough allowances for tied endings, a field in a slab, charge in r²SCAN's bands or a semimetal's gap on the k-mesh. They aren't statistical, and leave out the method's own error."}, "search": ["the learned potential PET-MAD, with D3's dispersion, relaxed 32 placings, and has a work of separation of 0.50 J/m² for this one", "Te ends, before relaxing and in one cell of its face, in Te, Te at 1.0 Å, Te at 2.1 Å", "GeTe ends, before relaxing and in one cell of its face, in GeTe, GeTe at 2.1 Å"], "other_endings": [], "bonding": "shortest distance across 3.02 Å (Ge–Te, the film's atom first); contacts within 1.17 times their covalent radii and 0.7 Å of both atoms' shortest: none", "structure": {"cell_A": [[4.467, 0.0, 0.0], [0.0, 5.95, 0.0], [0.0, 0.0, 57.6]], "symbols": "Te Te Te Te Te Te Te Te Te Te Te Te Te Te Te Te Te Te Ge Te Ge Te Ge Te Ge Te Ge Te Ge Te Ge Te Ge Te Ge Te Ge Te Ge Te", "substrate_atoms": 18, "positions_from_the_learned_potential_A": [[2.75, 5.84, 6.59], [1.07, 1.9, 7.5], [2.82, 3.88, 8.61], [0.57, 5.94, 10.51], [3.28, 1.98, 11.52], [0.59, 3.97, 12.55], [2.83, 0.0, 14.36], [1.05, 1.98, 15.39], [2.83, 3.97, 16.42], [0.59, 0.0, 18.23], [3.28, 1.98, 19.26], [0.59, 3.97, 20.29], [2.83, 0.0, 22.1], [1.05, 1.98, 23.13], [2.81, 4.0, 24.19], [0.6, 0.19, 25.94], [3.31, 2.08, 26.95], [0.47, 4.06, 28.17], [2.58, 3.43, 50.69], [2.56, 0.76, 51.01], [0.52, 0.61, 49.14], [0.29, 3.69, 48.94], [2.87, 3.45, 46.73], [2.57, 0.7, 46.83], [0.72, 0.64, 44.76], [0.37, 3.62, 44.76], [2.96, 3.61, 42.71], [2.6, 0.65, 42.71], [0.72, 0.64, 40.65], [0.37, 3.62, 40.65], [2.96, 3.61, 38.59], [2.6, 0.65, 38.59], [0.72, 0.64, 36.53], [0.37, 3.62, 36.54], [2.94, 3.71, 34.44], [2.58, 0.62, 34.5], [0.63, 0.67, 32.27], [0.39, 3.62, 32.39], [2.99, 3.9, 30.32], [2.54, 0.63, 30.35]], "relaxed_positions_A": [[2.75, 5.84, 6.59], [1.07, 1.9, 7.5], [2.82, 3.88, 8.61], [0.57, 5.94, 10.51], [3.28, 1.98, 11.52], [0.59, 3.97, 12.55], [2.83, 0.0, 14.36], [1.05, 1.98, 15.39], [2.83, 3.97, 16.42], [0.59, 0.0, 18.23], [3.28, 1.98, 19.26], [0.59, 3.97, 20.29], [2.83, 0.0, 22.1], [1.05, 1.98, 23.13], [2.83, 3.98, 24.19], [0.56, 0.15, 25.92], [3.29, 2.1, 26.92], [0.47, 4.1, 28.11], [2.61, 3.39, 50.62], [2.58, 0.72, 50.94], [0.54, 0.58, 49.06], [0.31, 3.65, 48.86], [2.9, 3.42, 46.65], [2.59, 0.66, 46.76], [0.75, 0.6, 44.69], [0.39, 3.59, 44.69], [2.98, 3.57, 42.63], [2.62, 0.61, 42.63], [0.75, 0.6, 40.57], [0.39, 3.59, 40.57], [2.98, 3.57, 38.51], [2.62, 0.61, 38.52], [0.75, 0.6, 36.46], [0.39, 3.59, 36.46], [2.97, 3.68, 34.44], [2.58, 0.6, 34.4], [0.65, 0.59, 32.27], [0.39, 3.59, 32.32], [2.92, 3.86, 30.35], [2.51, 0.57, 30.29]], "largest_force_eV_per_A": 0.02}, "notes_on_the_results": {"warnings": ["In r²SCAN's narrower gaps the two crystals' bands overlap, so charge that passes between them may make the offsets too small.", "The comparison with measurements had no search of the whole zone, and took every spin–orbit shift from r²SCAN, so it doesn't test how the edges of Te and GeTe are found here."]}, "run_times": ["structure search with the learned potential PET-MAD and D3 (40 atoms): 82 s on 16 vCPUs (AMD EPYC).", "r²SCAN+rVV10 potentials and edges of a bulk crystal in our DFT code, 2 runs (2 to 3 atoms): 4 to 11 s each on 16 vCPUs (AMD EPYC).", "HSE06 band edges of a bulk crystal in our DFT code, 2 runs (2 to 3 atoms): 7 to 11 s each on 16 vCPUs (AMD EPYC).", "r²SCAN+rVV10 relaxation of a slab in our DFT code, 3 runs (18 to 40 atoms): 28 to 132 s each on 16 vCPUs (AMD EPYC, Intel Xeon).", "r²SCAN+rVV10 single point of a slab in our DFT code, 3 runs (18 to 40 atoms): 15 to 42 s each on 16 vCPUs (AMD EPYC, Intel Xeon).", "HSE06 band edges of Te, at listed points and over the zone, in our DFT code (3 atoms): 18 s on 16 vCPUs (AMD EPYC).", "HSE06 band edges of Te over the zone, without and with spin–orbit coupling, each started from r²SCAN, in our DFT code (3 atoms): 130 s on 16 vCPUs (Intel Xeon).", "HSE06 band edges of GeTe, at listed points and over the zone, in our DFT code (2 atoms): 11 s on 16 vCPUs (AMD EPYC).", "HSE06 band edges of GeTe over the zone, without and with spin–orbit coupling, each started from r²SCAN, in our DFT code (2 atoms): 110 s on 16 vCPUs (Intel Xeon)."]}